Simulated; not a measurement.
{"reaction": "Al(C2H5)Cl2 + HCl → AlCl3 + C2H6", "what": "Protolysis in the gas: the Cl of HCl takes the place of C2H5 on Al, and that leaves with its H.", "about": "One reaction of two uncharged molecules in the gas. The first is a precursor for atomic layer or chemical vapour deposition, a fragment of one or the product of its earlier exchanges, and the other a co-reactant, etchant, by-product or radical that it may meet. Such reactions run where doses overlap, and are only analogues of those on a surface. The reaction was listed by rule, so the same pair may react faster in another way, and its molecules may never have been made. Each is taken as a monomer, though some, such as BH3 and many of Al's, dimerise. Formulas show which atoms are joined, and no multiple bonds.", "method": {"program": "PySCF 2.15.1, in Gaussian basis sets with density fitting. Elements beyond Kr have scalar-relativistic core potentials, and lighter ones no relativity.", "search": "The learned potential OrbMol-v2 searched each molecule's shapes, conformers and spins. It sought the path from random guesses with the bonds half made, and by drawing the free molecules together, and followed each saddle down on both sides. Isomers of one complex are taken to interconvert freely.", "structures": "The lowest few forms of each molecule and the lowest path's saddles were relaxed in ωB97X-D3(BJ), in def2-TZVP with def2-SVP on C and H. So were that path's intermediates, and the reactants' complex and the deepest one where the potential binds them by over 34 kJ/mol, in one whole spin. That functional also gave the harmonic vibrations (by finite differences), the dipoles, the Mayer bond orders and the Hirshfeld charges, whose free atoms are spherical, spin-restricted Hartree–Fock ones.", "energies": "Single points on those structures in def2-TZVPD, with no counterpoise correction. ωB97M-V is the main method, and each molecule has the spin that is lowest in it. Open shells are unrestricted, and so is a singlet saddle, pair's complex or molecule with a partly filled d shell, where ωB97X-D3(BJ) finds that lower. Those states were tested for stability only in that functional, from which the others start. The d⁰ molecules of Cr, Ru and Os were tested too, unless a doubt says otherwise, but are taken as open shells only where all four functionals prefer that by 8 kJ/mol or more, since exact exchange favours it. Other singlet molecules are restricted and untested. r²SCAN has no exact exchange, and usually puts barriers too low. Spin–orbit coupling is left out, but for the levels of free O, OH and halogen atoms, which are from separate first-order PBE0 runs in our DFT code.", "CCSD(T)": "On restricted Hartree–Fock orbitals with a frozen core, in def2-TZVPP, plus MP2's change on going to def2-QZVPP. It isn't extrapolated to a complete basis. Transition metals' outer s and p shells, and the d shells of Ga to Br and In to I, are correlated in these valence bases with no counterpoise correction, which overbinds their saddles and complexes (by up to 26 kJ/mol, or 39%, in a few tests in MP2).", "thermal_terms": "Ideal gases at 1 bar, of rigid rotors with unscaled harmonic vibrations, each in one conformer. The entropy of modes under about 100 cm⁻¹ is damped by Grimme's formula. All the methods share these terms.", "rates": "Transition-state theory from the free reactants over each saddle, with Eckart's tunnelling. That is in series with their meeting, as hard spheres 5 Å across, and with the products' parting, by detailed balance with such a meeting (or for a single product, with its falling apart at kT/h). They're forward rates, in the limit of high pressure, with any complex in a steady state. An error of 10 kJ/mol changes one eightfold at 300 °C. The shared entropies' error can be tenfold too, and isn't in the spread."}, "known_errors": ["Against measurements on small molecules, ωB97M-V missed three of our five marks. Its reaction enthalpies are off by 7 kJ/mol on average (8%) in 27 cases with no transition metal, which passed, and by 20 (24%) in 14 with one, which missed. Its 16 rates of abstraction are off threefold on average, which passed. Its 12 other rates are off twentyfold, and their changes between like cases by 106%, which missed. The worst are its only two of transition metals: Ti(NMe2)4 with NH3 is ten million times too slow, for no known reason, and Fe(CO)4 with H2, which changes spin, 20,000 times too fast. Its 20 activation energies are off by 7 kJ/mol (42%), which missed. In that order CCSD(T), which lacks that Ti case, is off by 6%, 16%, elevenfold, eightfold and 21%. Four more cases have no calculated rate. Nearly all the rates are of silanes and germanes, and none is of Mo, W, Ru, Rh or Ir, nor of an exchange between centres, a silylation, an addition to an oxo or a transfer of O.", "In 47 random cases with a rate, most of them small, a separate search from other random starts gave one over ten times higher in 1 (2%), by 300,000 times, and over ten times lower in 2.", "DFT refines only the potential's lowest saddle for a stage, unless that fails. "], "molecules": {"Al(C2H5)Cl2": {"spin": "singlet", "reacting_bonds": ["Al–C 1.93 Å, order 1.09"], "charges_e": ["Al +0.55"], "dipole_D": 2.18, "symmetry_number": 1}, "HCl": {"spin": "singlet", "reacting_bonds": ["H–Cl 1.28 Å, order 0.99"], "dipole_D": 1.26, "symmetry_number": 1}, "AlCl3": {"spin": "singlet", "reacting_bonds": ["Al–Cl 2.07 Å, order 1.27"], "charges_e": ["Al +0.54"], "dipole_D": 0.0, "symmetry_number": 6}, "C2H6": {"spin": "singlet", "reacting_bonds": ["H–C 1.10 Å, order 0.98"], "dipole_D": 0.0, "symmetry_number": 6}}, "reaction_enthalpy_at_298_K_kJ_mol": {"ωB97M-V": -144.3, "PW6B95-D3(BJ)": -148.0, "PBE0-D3(BJ)": -143.2, "r²SCAN-D4": -150.3, "CCSD(T)": -147.8, "range": "7.1 kJ/mol, 5% of their mean size", "signs": "agree"}, "of_which_zero_point_kJ_mol": 12.3, "reaction_entropy_at_298_K_J_mol_K": -12.4, "ωB97M-V_reaction_free_energy_at_1_bar_kJ_mol": {"100 °C": -140.0, "200 °C": -139.1, "300 °C": -138.1, "400 °C": -137.0}, "paths": [{"whole_spin": "singlet", "tries": 192, "path": "The lowest found. A lower one may exist.", "stages": [{"saddle_between": "the reactants' complex and the products' complex, by descents in DFT", "imaginary_mode_cm-1": "832i", "enthalpy_over_the_free_reactants_at_298_K_kJ_mol": {"ωB97M-V": 10.5, "PW6B95-D3(BJ)": 6.4, "PBE0-D3(BJ)": -4.9, "r²SCAN-D4": -10.8, "CCSD(T)": 14.5, "range": "25.3 kJ/mol, 269% of their mean size", "signs": "differ"}, "of_which_zero_point_kJ_mol": 0.8, "entropy_at_298_K_J_mol_K": -145.6, "parting": ["Al–C 2.02 Å, order 0.84", "H–Cl 1.43 Å, order 0.62"], "forming": ["Al–Cl 2.38 Å, order 0.56", "H–C 1.65 Å, order 0.18"], "charge_on_the_first_reactants_atoms_e": -0.09, "structure_Å": "Al 0.00 0.00 0.00; C -1.15 1.59 0.47; H -2.05 1.49 1.10; H -0.42 1.99 1.20; C -1.38 2.58 -0.68; H -0.45 2.79 -1.23; H -1.79 3.54 -0.32; H -2.10 2.17 -1.42; Cl 1.12 0.21 -1.75; Cl 0.84 -1.01 1.63; Cl -2.03 -1.12 -0.52; H -1.91 0.19 0.04"}], "lowest_complexes_found": [{"what": "the reactants' complex", "enthalpy_over_the_free_reactants_at_298_K_kJ_mol": {"ωB97M-V": -31.2, "PW6B95-D3(BJ)": -30.6, "PBE0-D3(BJ)": -32.3, "r²SCAN-D4": -31.5, "range": "1.7 kJ/mol, 5% of their mean size", "signs": "agree"}, "entropy_at_298_K_J_mol_K": -123.1, "parting": ["Al–C 1.93 Å, order 1.07", "H–Cl 1.29 Å, order 0.93"], "forming": ["Al–Cl 2.58 Å, order 0.35", "H–C 4.02 Å, order 0.00"], "charge_on_the_first_reactants_atoms_e": -0.24}]}], "rates": {"°C": [100, 200, 300, 400], "log10_rate_constant_cm3_per_molecule_and_s": {"ωB97M-V": [-15.3, -14.9, -14.6, -14.4], "PW6B95-D3(BJ)": [-14.8, -14.5, -14.2, -14.1], "PBE0-D3(BJ)": [-13.3, -13.3, -13.3, -13.2], "r²SCAN-D4": [-12.5, -12.7, -12.7, -12.8], "CCSD(T)": [-15.9, -15.4, -15.0, -14.7], "range": [3.4, 2.7, 2.3, 1.9]}, "ωB97M-V_log10_chance_per_collision": [-6.0, -5.6, -5.3, -5.1], "ωB97M-V_limited_at_300_°C_by": "a saddle", "ωB97M-V_tunnelling_factor_at_the_highest_saddle": [1.5, 1.3, 1.2, 1.1]}, "run_times": ["search over shapes, conformers and spins, with the learned potential OrbMol-v2, 4 runs (2 to 10 atoms): 10 to 20 s each on 4 vCPUs (AMD EPYC).", "ωB97X-D3(BJ) relaxations and vibrations, and single points in four functionals, in PySCF (10 atoms): 275 s on 8 vCPUs (AMD EPYC).", "ωB97X-D3(BJ) relaxations and vibrations, and single points in four functionals, in PySCF, 3 runs (2 to 8 atoms): 8 to 68 s each on 4 vCPUs (AMD EPYC).", "search for a reaction's path, with the learned potential OrbMol-v2, 2 runs (12 atoms): 277 to 455 s each on 16 vCPUs (AMD EPYC).", "ωB97X-D3(BJ) saddle search and vibrations, and single points in four functionals, in PySCF (12 atoms): 1,485 s on 8 vCPUs (Intel Xeon).", "ωB97X-D3(BJ) relaxation of a complex, its vibrations, and single points in four functionals, in PySCF (12 atoms): 342 s on 8 vCPUs (AMD EPYC).", "CCSD(T) in a triple-zeta basis, and MP2 in that and a quadruple-zeta one, in PySCF (12 atoms): 638 s on 16 vCPUs (AMD EPYC).", "CCSD(T) in a triple-zeta basis, and MP2 in that and a quadruple-zeta one, in PySCF (10 atoms): 237 s on 8 vCPUs (AMD EPYC).", "CCSD(T) in a triple-zeta basis, and MP2 in that and a quadruple-zeta one, in PySCF, 3 runs (2 to 8 atoms): 4 to 81 s each on 4 vCPUs (AMD EPYC, Intel Xeon)."]}